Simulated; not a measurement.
{"series": "The cleavage of zinc-blende crystals on (2 1 0)", "what_changes": "the crystal", "about": "These values are gathered from the members' own records, and the series may have further members that aren't given here. A pair of members is compared in the methods that have both. The methods disagree on it if two put it in opposite orders, each by more than any stated margin, and it's otherwise too close to tell if one is within that margin. Signs are counted likewise. A percentage is null where the mean size is within the margin. Agreement between methods doesn't show that they're right.", "quantities": [{"quantity": "the rigid work of separation, in J/m²", "methods_and_checks": ["The work of separation is the energy to part the crystal at a cut, per unit area, and so is the sum of the two new faces' energies. The rigid one moves the two sides apart with no atom relaxed, and the traction is its slope with the opening. r²SCAN relaxed a member in VASP 6.6.1 (a patched build), and any other functional is a single point on its structures, strained to its own lattice but for HSE06 and r²SCAN+rVV10. On the cases calculated so far, the main method missed its check against published measurements, most of them taken from abstracts or at second hand: Griffith's toughness was off by 31% (0.18 MPa√m) at the median of 37 measured planes of brittle crystals, and too low in 25, and the order was right in 92% of the pairs whose measurements differ by over 30%. The plane of lowest toughness was one that is seen to cleave most readily in 36 of 47 crystals."], "members": [{"member": "GaAs", "note": "From either of two starts, a single point for PBEsol's value kept under half the moments of the state that it repeats, so it may be another magnetic state's. The cut's two faces differ, and charge or a field can pass between them through so thin a slab. The work may then depend on its thickness. The rigid cut has no gap, as is usual for a polar cut, whose work may be much lower with a stepped cut in a larger cell than was searched. r²SCAN gave no result in the wider cells, so a reconstruction may have been missed. Our computing time ended before its runs did. A form in a wider cell had already reached a work about 15% lower, on the coarser mesh. So the relaxed work isn't this plane's lowest, and no toughness is given.", "r2SCAN": 3.17, "PBEsol": 3.07, "r2SCAN+rVV10": 3.44}, {"member": "InP", "note": "The cut's two faces differ, and charge or a field can pass between them through so thin a slab. The work may then depend on its thickness. The rigid cut has no gap, as is usual for a polar cut, whose work may be much lower with a stepped cut in a larger cell than was searched. HSE06 gave no result in the wider cell. One of its runs didn't converge, or ran out of time, from either of two starts.", "r2SCAN": 2.97, "PBEsol": 2.93, "r2SCAN+rVV10": 3.21}], "agreement": {"margin": 0.03, "all methods": {"on_each_member's_sign": {"agree": 2, "disagree": 0}, "on_each_pair's_order": {"agree": 1, "disagree": 0}}, "PBEsol against r2SCAN": {"on_each_member's_sign": {"agree": 2, "disagree": 0}, "on_each_pair's_order": {"agree": 1, "disagree": 0}, "mean_difference": -0.07, "mean_absolute_difference_as_percent_of_the_mean_size": 2.3, "mean_absolute_difference_in_changes_between_members_as_percent_of_their_mean_size": 30.0}, "r2SCAN+rVV10 against r2SCAN": {"on_each_member's_sign": {"agree": 2, "disagree": 0}, "on_each_pair's_order": {"agree": 1, "disagree": 0}, "mean_difference": 0.255, "mean_absolute_difference_as_percent_of_the_mean_size": 8.3, "mean_absolute_difference_in_changes_between_members_as_percent_of_their_mean_size": 15.0}}}, {"quantity": "the peak of the rigid traction, in GPa", "methods_and_checks": ["The work of separation is the energy to part the crystal at a cut, per unit area, and so is the sum of the two new faces' energies. The rigid one moves the two sides apart with no atom relaxed, and the traction is its slope with the opening. r²SCAN relaxed a member in VASP 6.6.1 (a patched build), and any other functional is a single point on its structures, strained to its own lattice but for HSE06 and r²SCAN+rVV10. On the cases calculated so far, the main method missed its check against published measurements, most of them taken from abstracts or at second hand: Griffith's toughness was off by 31% (0.18 MPa√m) at the median of 37 measured planes of brittle crystals, and too low in 25, and the order was right in 92% of the pairs whose measurements differ by over 30%. The plane of lowest toughness was one that is seen to cleave most readily in 36 of 47 crystals."], "members": [{"member": "GaAs", "note": "From either of two starts, a single point for PBEsol's value kept under half the moments of the state that it repeats, so it may be another magnetic state's. The cut's two faces differ, and charge or a field can pass between them through so thin a slab. The work may then depend on its thickness. The rigid cut has no gap, as is usual for a polar cut, whose work may be much lower with a stepped cut in a larger cell than was searched. r²SCAN gave no result in the wider cells, so a reconstruction may have been missed. Our computing time ended before its runs did. A form in a wider cell had already reached a work about 15% lower, on the coarser mesh. So the relaxed work isn't this plane's lowest, and no toughness is given.", "r2SCAN": 19.8, "PBEsol": 18.9, "r2SCAN+rVV10": 20.5}, {"member": "InP", "note": "The cut's two faces differ, and charge or a field can pass between them through so thin a slab. The work may then depend on its thickness. The rigid cut has no gap, as is usual for a polar cut, whose work may be much lower with a stepped cut in a larger cell than was searched. HSE06 gave no result in the wider cell. One of its runs didn't converge, or ran out of time, from either of two starts.", "r2SCAN": 17.4, "PBEsol": 16.9, "r2SCAN+rVV10": 17.9}], "agreement": {"margin": 0.3, "all methods": {"on_each_member's_sign": {"agree": 2, "disagree": 0}, "on_each_pair's_order": {"agree": 1, "disagree": 0}}, "PBEsol against r2SCAN": {"on_each_member's_sign": {"agree": 2, "disagree": 0}, "on_each_pair's_order": {"agree": 1, "disagree": 0}, "mean_difference": -0.7, "mean_absolute_difference_as_percent_of_the_mean_size": 3.8, "mean_absolute_difference_in_changes_between_members_as_percent_of_their_mean_size": 16.7}, "r2SCAN+rVV10 against r2SCAN": {"on_each_member's_sign": {"agree": 2, "disagree": 0}, "on_each_pair's_order": {"agree": 1, "disagree": 0}, "mean_difference": 0.6, "mean_absolute_difference_as_percent_of_the_mean_size": 3.2, "mean_absolute_difference_in_changes_between_members_as_percent_of_their_mean_size": 8.3}}}]}